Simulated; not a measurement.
{"series": "Cu clusters on bare β-Si₃N₄(0001)", "what_changes": "the number of atoms", "about": "These values are gathered from the members' own records, and the series may have further members that aren't given here. A pair of members is compared in the methods that have both. The methods disagree on it if two put it in opposite orders, each by more than any stated margin, and it's otherwise too close to tell if one is within that margin. Signs are counted likewise. A percentage is null where the mean size is within the margin. Agreement between methods doesn't show that they're right.", "quantities": [{"quantity": "binding of the last atom, against a lone adatom, in eV", "methods_and_checks": ["Slab DFT in our DFT code, on the lowest flat and heaped clusters that a search with learned potentials and DFT found. Each semilocal method relaxed those, and any hybrid's or VASP's values are single points. A positive binding is a gain. One that breaks or much stretches a bond of the slab counts as reacted, and is used only where no other was found, or where most clusters react. A cluster is heaped if an atom sits on top of others, or stands over 1.2 Å above one and clearly further from the slab, so an upright one counts. Any other is called flat, and can be tilted, puckered or even three-dimensional. Either may be a saddle. This method missed our own marks against measurements. In r²SCAN+rVV10, dimers' binding on metals had a median error of 47% (0.09 eV; always guessing the measured median gives 34%), too strong in 6 of 14, with the right sign in 10 of 11 changes over 0.1 eV. Lone atoms' binding, nearly all on metals, had a median error of 26% (0.53 eV; always guessing the measured median gives 15%), too strong in 21 of 26, with the right sign in 48 of 62 changes over 0.1 eV. Whether the flat cluster of six is the lower gave the observed wetting in 50 of 59 pairs, and wrongly said 'wets' in 9 and 'does not wet' in 0, while guessing that metals alone are wetted gets 50. No nitride, silica or passivated face was among these. The search can miss a form's lowest cluster, and the slab, its mesh or a sheet's cell can be too small. A search of twice the effort from another seed, on 25 random pairs whose surface mostly stays intact, ended over 0.1 eV lower for 8 of 129 structures and as much higher for 1 (by at most 1.2 eV, or 11% of that one's binding against free atoms). It found 6 forms that the first hadn't, and missed 3. With a denser mesh (and a metal one layer thicker) or a wider sheet, the binding per atom of 12 clusters of four against free atoms moved by at most 0.09 eV (2%). Heaped less flat moved by at most 0.11 eV (10% of its mean size), but for one case whose new search missed the lowest heap, by 2.0 eV."], "members": [{"member": "2 atoms", "r²SCAN+rVV10": 0.07, "PBEsol": 0.23, "rev-vdW-DF2": 0.37, "HSE06+D3(BJ)": 0.17}, {"member": "3 atoms", "r²SCAN+rVV10": 0.19, "PBEsol": 0.05, "rev-vdW-DF2": 0.17}, {"member": "4 atoms", "note": "Its own record lists doubts.", "r²SCAN+rVV10": 0.44, "PBEsol": 0.54, "rev-vdW-DF2": 0.55}, {"member": "5 atoms", "note": "Its own record lists doubts.", "r²SCAN+rVV10": 0.28, "PBEsol": 0.4, "rev-vdW-DF2": 0.42}, {"member": "6 atoms", "note": "Its own record lists doubts.", "r²SCAN+rVV10": -0.02, "PBEsol": 0.11, "rev-vdW-DF2": 0.16}], "agreement": {"margin": 0.05, "all methods": {"on_each_member's_sign": {"agree": 3, "disagree": 0, "too_close_to_tell": 2}, "on_each_pair's_order": {"agree": 7, "disagree": 2, "too_close_to_tell": 1}}, "PBEsol against r²SCAN+rVV10": {"on_each_member's_sign": {"agree": 3, "disagree": 0, "too_close_to_tell": 2}, "on_each_pair's_order": {"agree": 8, "disagree": 2}, "mean_difference": 0.074, "mean_absolute_difference_as_percent_of_the_mean_size": 65.0, "mean_absolute_difference_in_changes_between_members_as_percent_of_their_mean_size": 55.8}, "rev-vdW-DF2 against r²SCAN+rVV10": {"on_each_member's_sign": {"agree": 4, "disagree": 0, "too_close_to_tell": 1}, "on_each_pair's_order": {"agree": 7, "disagree": 1, "too_close_to_tell": 2}, "mean_difference": 0.142, "mean_absolute_difference_as_percent_of_the_mean_size": 75.0, "mean_absolute_difference_in_changes_between_members_as_percent_of_their_mean_size": 62.8}}}, {"quantity": "energy per atom over the bulk metal, in eV", "methods_and_checks": ["Slab DFT in our DFT code, on the lowest flat and heaped clusters that a search with learned potentials and DFT found. Each semilocal method relaxed those, and any hybrid's or VASP's values are single points. A positive binding is a gain. One that breaks or much stretches a bond of the slab counts as reacted, and is used only where no other was found, or where most clusters react. A cluster is heaped if an atom sits on top of others, or stands over 1.2 Å above one and clearly further from the slab, so an upright one counts. Any other is called flat, and can be tilted, puckered or even three-dimensional. Either may be a saddle. This method missed our own marks against measurements. In r²SCAN+rVV10, dimers' binding on metals had a median error of 47% (0.09 eV; always guessing the measured median gives 34%), too strong in 6 of 14, with the right sign in 10 of 11 changes over 0.1 eV. Lone atoms' binding, nearly all on metals, had a median error of 26% (0.53 eV; always guessing the measured median gives 15%), too strong in 21 of 26, with the right sign in 48 of 62 changes over 0.1 eV. Whether the flat cluster of six is the lower gave the observed wetting in 50 of 59 pairs, and wrongly said 'wets' in 9 and 'does not wet' in 0, while guessing that metals alone are wetted gets 50. No nitride, silica or passivated face was among these. The search can miss a form's lowest cluster, and the slab, its mesh or a sheet's cell can be too small. A search of twice the effort from another seed, on 25 random pairs whose surface mostly stays intact, ended over 0.1 eV lower for 8 of 129 structures and as much higher for 1 (by at most 1.2 eV, or 11% of that one's binding against free atoms). It found 6 forms that the first hadn't, and missed 3. With a denser mesh (and a metal one layer thicker) or a wider sheet, the binding per atom of 12 clusters of four against free atoms moved by at most 0.09 eV (2%). Heaped less flat moved by at most 0.11 eV (10% of its mean size), but for one case whose new search missed the lowest heap, by 2.0 eV."], "members": [{"member": "2 atoms", "r²SCAN+rVV10": 0.42, "PBEsol": 0.36, "rev-vdW-DF2": 0.3}, {"member": "3 atoms", "r²SCAN+rVV10": 0.37, "PBEsol": 0.38, "rev-vdW-DF2": 0.3}, {"member": "4 atoms", "note": "Its own record lists doubts.", "r²SCAN+rVV10": 0.28, "PBEsol": 0.27, "rev-vdW-DF2": 0.21}, {"member": "5 atoms", "note": "Its own record lists doubts.", "r²SCAN+rVV10": 0.26, "PBEsol": 0.23, "rev-vdW-DF2": 0.18}, {"member": "6 atoms", "note": "Its own record lists doubts.", "r²SCAN+rVV10": 0.3, "PBEsol": 0.25, "rev-vdW-DF2": 0.2}], "agreement": {"margin": 0.04, "all methods": {"on_each_member's_sign": {"agree": 5, "disagree": 0}, "on_each_pair's_order": {"agree": 6, "disagree": 0, "too_close_to_tell": 4}}, "PBEsol against r²SCAN+rVV10": {"on_each_member's_sign": {"agree": 5, "disagree": 0}, "on_each_pair's_order": {"agree": 6, "disagree": 0, "too_close_to_tell": 4}, "mean_difference": -0.028, "mean_absolute_difference_as_percent_of_the_mean_size": 9.8, "mean_absolute_difference_in_changes_between_members_as_percent_of_their_mean_size": 43.9}, "rev-vdW-DF2 against r²SCAN+rVV10": {"on_each_member's_sign": {"agree": 5, "disagree": 0}, "on_each_pair's_order": {"agree": 6, "disagree": 0, "too_close_to_tell": 4}, "mean_difference": -0.088, "mean_absolute_difference_as_percent_of_the_mean_size": 27.0, "mean_absolute_difference_in_changes_between_members_as_percent_of_their_mean_size": 31.7}}}, {"quantity": "heaped less flat, for the whole cluster (positive if flat is lower), in eV", "methods_and_checks": ["Slab DFT in our DFT code, on the lowest flat and heaped clusters that a search with learned potentials and DFT found. Each semilocal method relaxed those, and any hybrid's or VASP's values are single points. A positive binding is a gain. One that breaks or much stretches a bond of the slab counts as reacted, and is used only where no other was found, or where most clusters react. A cluster is heaped if an atom sits on top of others, or stands over 1.2 Å above one and clearly further from the slab, so an upright one counts. Any other is called flat, and can be tilted, puckered or even three-dimensional. Either may be a saddle. This method missed our own marks against measurements. In r²SCAN+rVV10, dimers' binding on metals had a median error of 47% (0.09 eV; always guessing the measured median gives 34%), too strong in 6 of 14, with the right sign in 10 of 11 changes over 0.1 eV. Lone atoms' binding, nearly all on metals, had a median error of 26% (0.53 eV; always guessing the measured median gives 15%), too strong in 21 of 26, with the right sign in 48 of 62 changes over 0.1 eV. Whether the flat cluster of six is the lower gave the observed wetting in 50 of 59 pairs, and wrongly said 'wets' in 9 and 'does not wet' in 0, while guessing that metals alone are wetted gets 50. No nitride, silica or passivated face was among these. The search can miss a form's lowest cluster, and the slab, its mesh or a sheet's cell can be too small. A search of twice the effort from another seed, on 25 random pairs whose surface mostly stays intact, ended over 0.1 eV lower for 8 of 129 structures and as much higher for 1 (by at most 1.2 eV, or 11% of that one's binding against free atoms). It found 6 forms that the first hadn't, and missed 3. With a denser mesh (and a metal one layer thicker) or a wider sheet, the binding per atom of 12 clusters of four against free atoms moved by at most 0.09 eV (2%). Heaped less flat moved by at most 0.11 eV (10% of its mean size), but for one case whose new search missed the lowest heap, by 2.0 eV."], "members": [{"member": "4 atoms", "note": "Its own record lists doubts.", "r²SCAN+rVV10": 0.65, "PBEsol": 0.58, "rev-vdW-DF2": 0.44, "HSE06+D3(BJ)": 0.84}, {"member": "5 atoms", "note": "Its own record lists doubts.", "r²SCAN+rVV10": 0.44, "PBEsol": 0.42, "rev-vdW-DF2": 0.28}, {"member": "6 atoms", "note": "Its own record lists doubts.", "r²SCAN+rVV10": 0.08, "PBEsol": 0.11, "rev-vdW-DF2": -0.03, "HSE06+D3(BJ)": 0.28}], "agreement": {"margin": 0.05, "all methods": {"on_each_member's_sign": {"agree": 2, "disagree": 0, "too_close_to_tell": 1}, "on_each_pair's_order": {"agree": 3, "disagree": 0}}, "PBEsol against r²SCAN+rVV10": {"on_each_member's_sign": {"agree": 3, "disagree": 0}, "on_each_pair's_order": {"agree": 3, "disagree": 0}, "mean_difference": -0.02, "mean_absolute_difference_as_percent_of_the_mean_size": 10.3, "mean_absolute_difference_in_changes_between_members_as_percent_of_their_mean_size": 17.5}, "rev-vdW-DF2 against r²SCAN+rVV10": {"on_each_member's_sign": {"agree": 2, "disagree": 0, "too_close_to_tell": 1}, "on_each_pair's_order": {"agree": 3, "disagree": 0}, "mean_difference": -0.16, "mean_absolute_difference_as_percent_of_the_mean_size": 41.0, "mean_absolute_difference_in_changes_between_members_as_percent_of_their_mean_size": 17.5}, "HSE06+D3(BJ) against r²SCAN+rVV10": {"on_each_member's_sign": {"agree": 2, "disagree": 0}, "on_each_pair's_order": {"agree": 1, "disagree": 0}, "mean_difference": 0.195, "mean_absolute_difference_as_percent_of_the_mean_size": 53.4, "mean_absolute_difference_in_changes_between_members_as_percent_of_their_mean_size": 1.8}}}]}